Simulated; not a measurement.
{"property": "local vibrational modes of a defect", "host": "β-Ga₂O₃", "formula": "Ga2O3", "defect": "Si on a site of Ga paired with an interstitial O", "symbol": "Si_Ga–O_i", "charge": "+1", "space_group_of_the_host": "C2/m", "series": ["Local modes of an interstitial O paired with another defect, in β-Ga₂O₃", "Local modes of Si_Ga–O_i in β-Ga₂O₃, by charge", "Local modes of Si_Ga–O_i(+1) across hosts"], "method": "Every value is calculated by DFT, and not measured, in the plane-wave PAW program VASP 6.6.1, and is in the meta-GGA r²SCAN unless it's under another method's name. The cell has 80 sites, on the lattice of r²SCAN in our DFT code, with one mean-value k-point, a cutoff of 500 eV and the PAW files Ga_d_GW, O_GW_new and Si. Its charge has a uniform background, and its forces no correction for that. Each run began with a rough one in PBEsol, from neutral atoms, whose mismatch in charge can set off a BRMIX warning there. The form and spin that it starts from were the lowest at this charge in HSE06, in a search of many sites, shapes and spins in our DFT code, on an earlier build, in which this charge is stable for some Fermi levels. That leaves out states whose carrier spreads into the host's bands. Such a search misses a lower form in about 4% of cases. r²SCAN relaxed that start, and moved each light atom (Si#1 and O#2) by ±0.02 Å along three axes. The other force constants began as the perfect supercell's in r²SCAN, with guessed springs for new bonds. Those that a local mode needs were then calculated, by further moves along it, until at least 95% of it lay along calculated moves. That analysis is by our own code. To compare methods, the screened hybrid HSE06 and the GGAs PBEsol and RPBE were each set to relax the defect in that cell, and to move it there along the highest of those modes, up to three (only the highest of a degenerate set), allowing for a small change in their shape. All keep that one lattice. Each method's own would change its values. There is no dispersion term, spin–orbit coupling, temperature or zero-point expansion of the lattice.", "lab_check": "For modes of heavier atoms, r²SCAN passed a check against 45 measured lines in semiconductors, with none in an oxide. It found no mode for one. Its harmonic values of the rest were 2.0% off on average and 9% at worst, and its changes between defects in one host were 8% off, with the right sign in 269 of the 270 that were over 3%. HSE06 was about 2% off, and PBEsol and RPBE 3 to 4% too low. Over both H and heavier atoms, 45 isotope shifts were 4.6% off. Most of the measured lines were read in abstracts, reviews and tables, and no mode in a gap of the host's bands was among them.", "known_error": "In 95 defects in oxides, nitrides and other crystals with wide gaps, a cell of about twice this size changed local modes by 0.5% on average and 2.6% at most, but for one that relaxed otherwise. A 2×2×2 k-mesh changed those of about 120 defects by 0.2% on average and 3% at most. Harder PAW files at 950 eV changed 115 defects' modes by 0.5% on average and 7% at most. Moving every atom changed three defects' by at most 0.2%. A mode near a band's edge can count as local in one cell and not in another, and one can be missed if it's weakly localised, above all in a gap, or if it lies mostly on a displaced neighbour. Under 1,000 cm⁻¹ HSE06's values, which come from its forces, are now and then rough. ", "definitions": "A local mode here lies outside the perfect crystal's phonon bands (over 1% above their top, or in a gap and 2.5% clear of them), and has at least 30% of its kinetic energy on the light atoms and their neighbours. The defect's other atoms may have modes of their own, which are given apart, and only where they were calculated and lie over 2% above the bands. The point group is that of the atoms within about 3 Å of the defect, to 0.05 Å. Modes that it makes degenerate are given as one, at their mean, since the cell's shape and its k-points can split them, and can lower the point group too. Wavenumbers are harmonic unless they're called anharmonic, and are for each element's commonest isotope. Whether a mode shows in infrared absorption or Raman scattering isn't calculated. A light atom's force constants and own wavenumbers are with every other atom held, along its three principal axes, and aren't lines of a spectrum. Its quartiles are those of the wavenumbers among which its kinetic energy along that axis is shared once all atoms move. Inside the host's bands these are rough, since they rest mostly on the perfect crystal's force constants, and are no sharp lines. A small v is a vacancy.", "structure_in_r²SCAN": {"shape": "One Si lies 0.30 Å from a 4-fold site of Ga, with 4 O at 1.63 to 1.65 Å. One O lies 0.96 Å from a 3-fold site of O, with 1 O at 1.43 Å and 1 Si at 1.65 Å. Those two atoms are 1.65 Å apart.", "point_group": "Cs", "atoms_Å": {"Si#1": "0.000 0.000 0.000", "O#2": "-1.003 0.005 -1.308", "O#3": "0.014 -0.013 -2.316", "O#4": "0.907 -1.356 0.002", "O#5": "0.911 1.353 0.007", "O#6": "-1.200 0.007 1.110"}, "largest_force_left_eV/Å": 0.006}, "electrons_in_r²SCAN": {"net_spin_μB": 0, "least_gap_within_one_spin_at_the_k_point_eV": 3.9, "energies_of_other_net_spins_above_it_unrelaxed_eV": {"2 μB": 3.99}}, "top_of_the_host's_phonon_bands_in_r²SCAN": "809 cm⁻¹, from the force constants of a perfect cell of 170 sites. Those lack the long-range field of the longest longitudinal optical waves, which may lie higher, or in a gap. Without that field a gap among the optical bands can also close, and a mode in it then isn't listed.", "local_modes": [{"r²SCAN_wavenumber_cm⁻¹": 1060, "degeneracy": 1, "lies": "31% above the host's phonon bands", "motion": "It mainly stretches O#3–O#2.", "shares_of_its_kinetic_energy": {"O#3": 0.5, "O#2": 0.46, "Si#1": 0.02}, "moves_for_a_longest_of_1": {"Si#1": "-0.15 0.00 -0.01", "O#2": "-0.50 0.01 0.81", "O#3": "0.62 -0.01 -0.78", "O#6": "0.09 0.00 -0.13"}, "changes_of_bonds_with_those_moves": {"Si#1–O#5": 0.13, "Si#1–O#4": 0.13, "Si#1–O#6": -0.25, "Si#1–O#2": -0.44, "O#2–O#3": 1.92}, "isotopes_in_r²SCAN": [{"change": "³⁰Si in place of ²⁸Si at Si#1", "wavenumber_cm⁻¹": 1059, "shift_cm⁻¹": -0.7}, {"change": "¹⁸O in place of ¹⁶O at O#2", "wavenumber_cm⁻¹": 1033, "shift_cm⁻¹": -26.7}, {"change": "¹⁸O in place of ¹⁶O at O#3", "wavenumber_cm⁻¹": 1031, "shift_cm⁻¹": -29.2}], "by_method_cm⁻¹": {"r²SCAN": 1060, "HSE06": 1149, "PBEsol": 1032, "RPBE": 1018}, "methods'_range_as_%_of_their_mean": 12.3}, {"r²SCAN_wavenumber_cm⁻¹": 945, "degeneracy": 1, "lies": "17% above the host's phonon bands", "shares_of_its_kinetic_energy": {"Si#1": 0.39, "O#6": 0.26, "O#5": 0.11, "O#4": 0.09, "O#2": 0.06, "O#3": 0.03}, "moves_for_a_longest_of_1": {"Si#1": "0.92 0.03 -0.11", "O#2": "-0.47 0.00 -0.17", "O#3": "0.21 0.00 -0.29", "O#4": "-0.33 0.47 -0.01", "O#5": "-0.37 -0.54 -0.01", "O#6": "-0.70 0.01 0.72"}, "changes_of_bonds_with_those_moves": {"Si#1–O#5": -1.19, "Si#1–O#4": -1.06, "Si#1–O#6": 1.74, "Si#1–O#2": 0.89, "O#2–O#3": 0.57}, "isotopes_in_r²SCAN": [{"change": "³⁰Si in place of ²⁸Si at Si#1", "wavenumber_cm⁻¹": 933, "shift_cm⁻¹": -12.1}, {"change": "¹⁸O in place of ¹⁶O at O#2", "wavenumber_cm⁻¹": 942, "shift_cm⁻¹": -2.6}, {"change": "¹⁸O in place of ¹⁶O at O#6", "wavenumber_cm⁻¹": 936, "shift_cm⁻¹": -8.8}], "by_method_cm⁻¹": {"r²SCAN": 945, "HSE06": 957, "PBEsol": 921, "RPBE": 929}, "methods'_range_as_%_of_their_mean": 3.8}, {"r²SCAN_wavenumber_cm⁻¹": 934, "degeneracy": 1, "lies": "15% above the host's phonon bands", "shares_of_its_kinetic_energy": {"Si#1": 0.42, "O#4": 0.27, "O#5": 0.26}, "moves_for_a_longest_of_1": {"Si#1": "-0.03 0.94 0.02", "O#4": "0.46 -0.89 -0.01", "O#5": "-0.45 -0.87 0.01", "O#6": "0.04 -0.06 -0.04"}, "changes_of_bonds_with_those_moves": {"Si#1–O#5": -1.74, "Si#1–O#4": 1.79}, "isotopes_in_r²SCAN": [{"change": "³⁰Si in place of ²⁸Si at Si#1", "wavenumber_cm⁻¹": 921, "shift_cm⁻¹": -13.0}], "by_method_cm⁻¹": {"r²SCAN": 934, "HSE06": 946, "PBEsol": 912, "RPBE": 918}, "methods'_range_as_%_of_their_mean": 3.7}, {"r²SCAN_wavenumber_cm⁻¹": 906, "degeneracy": 1, "lies": "12% above the host's phonon bands", "motion": "It's shared by Si#1 and O#2.", "shares_of_its_kinetic_energy": {"Si#1": 0.33, "O#6": 0.29, "O#2": 0.24, "O#4": 0.04, "O#5": 0.03}, "moves_for_a_longest_of_1": {"Si#1": "0.24 -0.01 0.78", "O#2": "-0.68 0.00 -0.60", "O#3": "0.07 0.00 -0.04", "O#4": "-0.19 0.29 -0.03", "O#5": "-0.18 -0.27 -0.03", "O#6": "0.62 -0.01 -0.79"}, "changes_of_bonds_with_those_moves": {"Si#1–O#5": -0.45, "Si#1–O#4": -0.49, "Si#1–O#6": -1.34, "Si#1–O#2": 1.65, "O#2–O#3": 0.14}, "isotopes_in_r²SCAN": [{"change": "³⁰Si in place of ²⁸Si at Si#1", "wavenumber_cm⁻¹": 896, "shift_cm⁻¹": -10.0}, {"change": "¹⁸O in place of ¹⁶O at O#2", "wavenumber_cm⁻¹": 895, "shift_cm⁻¹": -10.7}, {"change": "¹⁸O in place of ¹⁶O at O#6", "wavenumber_cm⁻¹": 889, "shift_cm⁻¹": -17.1}]}, {"r²SCAN_wavenumber_cm⁻¹": 833, "degeneracy": 1, "lies": "3% above the host's phonon bands, but so near them that the longest longitudinal optical waves, which the cell lacks, may reach it", "motion": "It mainly stretches Si#1–O#2.", "shares_of_its_kinetic_energy": {"O#4": 0.28, "O#5": 0.27, "O#2": 0.24, "O#6": 0.12, "Si#1": 0.04}, "moves_for_a_longest_of_1": {"Si#1": "0.05 0.01 0.28", "O#2": "-0.67 0.00 -0.66", "O#3": "0.08 0.00 -0.23", "O#4": "0.42 -0.91 -0.04", "O#5": "0.42 0.89 -0.03", "O#6": "-0.48 0.01 0.46"}, "changes_of_bonds_with_those_moves": {"Si#1–O#5": 0.93, "Si#1–O#4": 0.97, "Si#1–O#6": 0.51, "Si#1–O#2": 1.18, "O#2–O#3": 0.22}, "isotopes_in_r²SCAN": [{"change": "³⁰Si in place of ²⁸Si at Si#1", "wavenumber_cm⁻¹": 831, "shift_cm⁻¹": -1.2}, {"change": "¹⁸O in place of ¹⁶O at O#2", "wavenumber_cm⁻¹": 819, "shift_cm⁻¹": -13.0}]}], "light_atoms_in_r²SCAN": [{"atom": "Si#1", "neighbours_Å": {"O#5": 1.631, "O#4": 1.631, "O#6": 1.635, "O#2": 1.649}, "principal_axes": [{"axis": "-1.00 0.04 -0.09", "force_constant_eV/Å²": 48.3, "own_wavenumber_cm⁻¹": 686, "quartiles_cm⁻¹": [240, 630, 940]}, {"axis": "0.04 1.00 0.02", "force_constant_eV/Å²": 47.2, "own_wavenumber_cm⁻¹": 677, "quartiles_cm⁻¹": [390, 500, 930]}, {"axis": "0.09 0.01 -1.00", "force_constant_eV/Å²": 37.2, "own_wavenumber_cm⁻¹": 602, "quartiles_cm⁻¹": [250, 430, 910]}]}, {"atom": "O#2", "neighbours_Å": {"O#3": 1.432, "Si#1": 1.649}, "angle_between_them_°": 97, "principal_axes": [{"axis": "0.29 -0.01 -0.96", "force_constant_eV/Å²": 36.6, "own_wavenumber_cm⁻¹": 789, "quartiles_cm⁻¹": [390, 830, 1060]}, {"axis": "-0.96 0.00 -0.29", "force_constant_eV/Å²": 27.2, "own_wavenumber_cm⁻¹": 680, "quartiles_cm⁻¹": [270, 760, 910]}, {"axis": "-0.01 -1.00 0.00", "force_constant_eV/Å²": 3.76, "own_wavenumber_cm⁻¹": 253, "quartiles_cm⁻¹": [150, 200, 240]}]}], "bonds_by_method_Å": {"mean from Si#1 to O#5, O#4, O#6 and O#2": {"r²SCAN": 1.636, "HSE06": 1.633, "PBEsol": 1.647, "RPBE": 1.646}, "O#2–O#3": {"r²SCAN": 1.432, "HSE06": 1.403, "PBEsol": 1.431, "RPBE": 1.445}}, "host_crystal": {"primitive_cell_Å": ["0.0000 3.0398 0.0000", "-1.3888 0.0000 5.6410", "6.1283 -1.5199 0.0022"], "supercell_matrices": {"80 sites": [[-1, 1, -1], [2, 0, -1], [-3, -1, -1]]}}, "run_times": ["r²SCAN relaxation, force constants and local modes, in VASP, in the small cell (81 atoms): 2,992 s on 16 vCPUs (AMD EPYC).", "HSE06 relaxation and displacements, in VASP, in the small cell (81 atoms): 4,073 s on 32 vCPUs (AMD EPYC).", "PBEsol relaxation and displacements, in VASP, in the small cell (81 atoms): 624 s on 16 vCPUs (AMD EPYC).", "RPBE relaxation and displacements, in VASP, in the small cell (81 atoms): 829 s on 16 vCPUs (AMD EPYC).", "r²SCAN single point at another spin, in VASP, in the small cell (81 atoms): 400 s on 16 vCPUs (AMD EPYC)."]}